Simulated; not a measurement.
{"title": "Diffusion of Ni through Ti₂N, as an interstitial", "series": ["Guests in Ti₂N, between the sites", "Ni in conducting nitrides, between the sites"], "method": "Plane-wave PAW DFT in our DFT code, in a neutral periodic cell of the ideal crystal, of fixed size, at 0 K, with no zero-point energy or spin–orbit coupling. The learned potential PET-MAD-S 1.6 proposed starting structures, and gives none of the values. r²SCAN relaxed them with quicker settings: a 2×2×2 k-mesh, a smearing of 0.2 eV, coarser grids, larger cores for a host's late metals, and plane waves that fade out around 390 eV. r²SCAN's energies are single points at those structures, on a 6×6×6 mesh (interpolated from a coarser one) with that cutoff at 510 eV and a search for lower electronic and magnetic states, and are extrapolated from a smearing of 0.1 eV to none. PBEsol, RPBE and optB86b-vdW gave single points on the coarse mesh, with spin only where r²SCAN has moments and with those structures stretched to each one's own lattice, and take r²SCAN's correction for the mesh. HSE06 did likewise at r²SCAN's lattice, for r²SCAN's lowest form and highest saddle alone, though a hybrid on so coarse a mesh is unreliable in a conductor.", "search": "The potential found 12 forms and tried 45 paths between them. r²SCAN then made 13 relaxations, screened the saddles that could matter by single points, and made 4 climbing-image elastic bands, from bent starts. No saddle's vibrations were calculated. The search lets the guest push out a host atom that stays near, but adds no other defect to the ideal crystal. This is diffusion through the perfect lattice, while in a real film grain boundaries are often much faster.", "definitions": "The migration barrier is the highest saddle of the lowest path found on which the guest can travel without end, over the defect's lowest form. The highest saddle over the guest's own element is the solution energy plus the barrier. The guest comes from face-centred cubic Ni, whose atoms' moments, in μB, are 0.7 in r²SCAN, 0.6 in PBEsol, 0.7 in RPBE and 0.6 in optB86b-vdW. A relaxation volume is by how much the defect would swell the crystal at a fixed shape (which the bulk modulus also assumes), and directions are on the conventional cell's three axes.", "known_errors": "Interstitials' barriers in compounds haven't been checked against measurements. In tests, a final mesh 1.6 times as dense moved 9 barriers by 0.01 eV on average (0.4% of their size, and 0.03 eV at most), and 21 vacancies' formation energies by 0.03 eV on average (1.4% of their size, and 0.13 eV at most). Cells of twice the size moved 14 barriers by 0.09 eV on average (3.0% of their size, and 0.39 eV at most), and 12 vacancies' formation energies by 0.07 eV on average (2.3% of their size, and 0.29 eV at most). VASP in our DFT code's place moved 7 barriers by 0.01 eV on average (0.3% of their size, and 0.02 eV at most), and 4 vacancies' formation energies by 0.01 eV on average (0.3% of their size, and 0.02 eV at most). The search can miss a lower path or form. Of 53 routes that a test searched again, twice as hard and with other potentials, 4 ended with a saddle or a resting form over 0.1 eV lower, and 2 with one that much higher, by up to 23% of the barrier. ", "host": {"name": "Ti₂N", "structure": "anti-rutile", "space_group": "P4_2/mnm (136)", "r²SCAN lattice constants, Å": [4.935, 4.935, 3.023], "r²SCAN bulk modulus, GPa": 217, "supercell": "96 sites, at least 11.57 Å from their images", "formation energy, eV per atom": {"r²SCAN": -1.47, "PBEsol": -1.47, "RPBE": -1.18, "optB86b-vdW": -1.45}, "r²SCAN chemical potentials, in eV from the pure elements'": {"Ti-rich": {"Ti": 0.0, "N": -4.4}, "N-rich": {"Ti": -2.2, "N": 0.0}}}, "values": {"migration barrier, eV": {"r²SCAN": 0.51, "PBEsol": 0.51, "RPBE": 0.49, "optB86b-vdW": 0.5, "HSE06": 0.55}, "solution energy, eV": {"r²SCAN": 2.55, "PBEsol": 2.44, "RPBE": 2.48, "optB86b-vdW": 2.29}, "highest saddle over the guest's own element, eV": {"r²SCAN": 3.06, "PBEsol": 2.95, "RPBE": 2.97, "optB86b-vdW": 2.79}, "directions": "That barrier is for travel along [0 0 1] or any equivalent.", "migration barrier in all three dimensions, eV": {"r²SCAN": 2.78, "PBEsol": 2.98, "RPBE": 2.63, "optB86b-vdW": 2.94}, "agreement": "r²SCAN, PBEsol, RPBE and optB86b-vdW put the migration barrier from 0.49 to 0.51 eV, a spread of 4% of r²SCAN's value."}, "rates": {"about": "Each is log₁₀ of a rate in s⁻¹, as ν exp(−E/kT) with that functional's energy. ν is 4.2 THz, the frequency in a sine-shaped well of the limiting hop's r²SCAN height, length and mass. That leaves out the entropy and the number of equivalent hops, which can add two or more decades, and an error of 0.1 eV is 0.75 decades at 400 °C.", "one interstitial's passages over the highest saddle": {"100 °C": {"r²SCAN": 5.7, "PBEsol": 5.7, "RPBE": 6.0, "optB86b-vdW": 5.9}, "400 °C": {"r²SCAN": 8.8, "PBEsol": 8.8, "RPBE": 8.9, "optB86b-vdW": 8.9}, "800 °C": {"r²SCAN": 10.2, "PBEsol": 10.2, "RPBE": 10.3, "optB86b-vdW": 10.3}}}, "the lowest form, in r²SCAN": {"form": "The guest lies off the sites, 1.92 Å from the nearest.", "guest's nearest atoms' distances, Å": {"Ti": [2.19, 2.2, 2.2, 2.2, 2.81, 2.81, 2.82, 2.82], "N": [2.64, 2.64, 2.65, 2.66]}, "guest's moment, μB": 0.0, "relaxation volume, Å³": 9.4, "atoms around the guest (x y z from it, Å)": "Ti 1.67 -1.18 0.80; Ti 1.17 1.67 -0.80; Ti -1.19 -1.67 -0.80; Ti -1.68 1.18 0.80; N 2.53 0.01 -0.75; N -0.02 2.54 0.75; N 0.00 -2.54 0.75; N -2.55 -0.01 -0.75; Ti 0.95 1.43 2.23; Ti 1.42 -0.96 -2.23; Ti -0.97 -1.43 2.23; Ti -1.44 0.96 -2.23; N 2.48 -0.01 2.27; N -0.02 -2.49 -2.27; N 0.00 2.49 -2.28; N -2.49 0.01 2.27"}, "the highest saddle, in r²SCAN": {"on a hop in which": "the guest moves 1.51 Å", "guest's nearest atoms' distances, Å": {"Ti": [2.13, 2.13, 2.36, 2.36, 2.47, 2.47], "N": [2.43, 2.64]}, "guest's moment, μB": 0.0, "relaxation volume, Å³": 9.8, "atoms around the guest (x y z from it, Å)": "Ti 1.12 -1.81 0.00; Ti -1.33 1.66 0.00; Ti 1.46 1.04 -1.54; Ti 1.46 1.04 1.54; N 2.43 -0.07 0.00; Ti -1.61 -1.12 -1.50; Ti -1.61 -1.12 1.50; N -2.64 -0.04 0.00; N -0.11 2.47 1.52; N -0.11 2.47 -1.52; N -0.08 -2.58 1.51; N -0.08 -2.58 -1.51; Ti 0.92 -1.54 3.00; Ti 0.92 -1.54 -3.00; Ti -1.10 1.43 3.00; Ti -1.10 1.43 -3.00"}, "path": {"about": "Energies here are r²SCAN's with the quicker settings, over form A, which is the lowest with the final ones. These hops can be repeated without end, and each round advances the guest by 1.51 Å along [0 0 1] on average.", "forms": {"A": {"energy, eV": 0.0, "form": "The guest lies off the sites, 1.92 Å from the nearest."}}, "hops": [{"from": "A", "to": "A", "in which": "the guest moves 1.51 Å", "top, eV": 0.49}]}, "run_times": ["r²SCAN relaxation of the perfect supercell, in our DFT code (96 atoms): 59 s on 16 vCPUs (AMD EPYC).", "r²SCAN single points at the full cutoff, on the fine mesh with a search for lower electronic states, and on the coarse mesh, in our DFT code, 4 runs (96 to 97 atoms): 801 to 1,086 s each on 16 vCPUs (AMD EPYC, Intel Xeon).", "single points in PBEsol, RPBE, optB86b-vdW, in our DFT code, 2 runs (96 to 97 atoms): 85 to 481 s each on 8 vCPUs (AMD EPYC, Intel Xeon).", "relaxations of a reference crystal or molecule in each functional, in our DFT code, 8 runs (1 to 6 atoms): 7 to 43 s each on 8 vCPUs (AMD EPYC).", "a search for forms and paths with the learned potential PET-MAD-S 1.6, which only proposes structures (97 atoms): 1,362 s on 8 vCPUs (AMD EPYC).", "a stretch of the search for the lowest path, which is many r²SCAN relaxations and elastic bands, in our DFT code, 2 runs (97 atoms): 50 to 2,962 s each on 16 vCPUs (AMD EPYC).", "single points in HSE06, in our DFT code (97 atoms): 41 s on one H200."]}